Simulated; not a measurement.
{"film": "amorphous In–Sc oxide (In:Sc = 5:1)", "defect": "an oxygen vacancy", "series": "Oxygen vacancies in amorphous In–Sc oxide (In:Sc = 5:1), from site to site", "method": "Plane-wave PAW DFT in our DFT code, at the one k-point (¼, ¼, ¼) and at the film's own fixed lattice. r²SCAN found the structures, with the middle of a smooth cutoff at 330 eV in the searches and then at 540 eV. HSE06, DD-PBE0 and HISS are single points at those structures, at 510 eV. DD-PBE0 has 1/ε∞ = 0.246 of exact exchange, by the film's calculated ε∞, and HISS is a double range-separated hybrid. An even number of electrons was relaxed without spin, and then tested for a lower magnetic state in r²SCAN, but in the hybrids only at saddles with a narrow gap. \"HSE06, relaxed\" is no single point, but has each structure converged again in HSE06. At each charge DFT relaxed starting structures about the site, and for a full shell that stayed there a learned potential proposed more. The lowest form at the site was taken, which needn't be the lowest in the cell. Where hops were searched, it then settled, step by step, into any lower minimum that it reaches with its electrons kept, either over less than 0.2 eV or, if that minimum is no hop away, by a way no higher than its lowest hop. Values are for the settled form unless they say otherwise. A vacancy lies at that O site of the perfect film which is left over when all O are matched to those by the least movement, so it can move while trapped electrons stay on some of the same metals. An ionised one often settles at another site, and its main level then includes that move. Annealing, which wasn't done, would let an ionised one find lower sites and the glass close up further about it, and so raise its levels. Where no other start held two electrons, some moved metals or an O by 1 to 3 Å to make room for them, and how fast such a form arises is unknown. A hop moves an O or H by over 1.5 Å to another site, or changes what an H is bonded to. It keeps any trapped electrons at every minimum and saddle on its way, and in r²SCAN has a barrier back of at least 0.15 eV. Its barrier is r²SCAN's highest saddle over the start, with no zero-point energy or correction for images. Where it has several, those within 0.1 eV of that one were tested too, and some lower ones, as where its prefactor is large. Its rate adds the waiting time over any of them that lengthens the wait by a quarter or more in some method. An untested one may still be the slowest. A rate is along that one way, and counts no time in any minimum but the start. A hop's end may fall further. A single hop may be undone, so these aren't the activation energies of diffusion. Climbing-image nudged elastic bands (NEBs) ran towards the likeliest neighbouring minima. A saddle was sought at each hump, and any that converged was relaxed down both sides, until saddles, or NEBs with no hump, joined the two ends, or a few rounds had run. The lowest hops found are given, with each sort of end in turn. Rates are from harmonic transition-state theory with quantum modes and no thermal expansion, times Skodje and Truhlar's tunnelling factor for a parabolic barrier. A prefactor is one saddle's rate divided by exp(−barrier/kT), so it includes the zero-point energy, which the barrier leaves out. Every method's rate has r²SCAN's prefactor, in which any other mode within 15 cm⁻¹ of zero counts as 15. The modes are the whole cell's, at the lower cutoff. Structures and charges are r²SCAN's. A metal counts as bonded to O and to H within 2.65 and 2.45 Å for In and 2.7 and 2.5 Å for Sc. A bond to O is broken or made if it passes that by 0.15 Å on both sides. Coordinates are in Å from the O, the vacant site, the H or the middle of two H.", "film's_making": "The film is modelled by 6 cubic and periodic cells of 150 atoms, with no surface and no hydrogen of their own. They're fully oxidised (In at +3, Sc at +3), so no cation dopes them, and they have no carriers. A learned potential cooled each from a melt, at 30 K/ps from 1,900 to 700 K, at no pressure. Its cations began mixed at random, and cells so small can't show whether they would separate. 2 more of this film's cells were dropped for beginning to crystallise. r²SCAN relaxed the cells to zero pressure, though a cube keeps a shear stress, mostly of 1 to 2 GPa, and aged them: it put a vacancy (neutral, and +2) or a proton at each O, or a hydride beside each metal atom, relaxed, undid that and relaxed again, and kept forms that were over 0.04 eV lower with no O–O or metal–metal bond. A wider search can still find lower ones. A sputtered or ALD film isn't made so, and its structure may differ.", "known_errors": "A random sample of defects was repeated, across some tens of amorphous oxides of In or Sn with various other cations. At the same structures, 55 r²SCAN barriers differed in VASP by 0.04 eV (root mean square; 5% of their mean). Against the RPA at the same structures, 227 barriers differed by 14% of their mean in r²SCAN, 8% in HSE06, 7% in DD-PBE0 and 18% in HISS (root mean squares). On average r²SCAN's were 7% lower, and HISS's 7% higher. The following tests are of the same methods in amorphous In–Ga–Zn oxides, and not in this film. At 34 sites r²SCAN's search was repeated with twice the effort and another seed. Of their 50 lowest barriers, 37 stayed within 0.05 eV. The rest moved by a median of 24%, and three several-fold, mostly as the defect began in another form. At the full cutoff and with opposite finite differences, 12 hops' r²SCAN prefactors moved by 0.08 of a decade (root mean square; 20%), but the harmonic approximation itself wasn't tested. Converged again in cells eight times as large, in r²SCAN at the lower cutoff, 61 barriers moved by 0.10 eV (root mean square; 12% of their mean), and most where the defect rearranges the film widely. Nine more had saddles whose filled level lay over r²SCAN's conduction edge or within 0.3 eV of it, and at least four of those ionised. Even with their electrons kept at the defect, the nine fell by 25% on average (17% in HSE06 at those structures), and two by over 75%. ", "lab_check": "Nothing that this method gives for defects in this film has been checked against measurements. Against six measured amorphous oxides with Sn or Mg, HSE06's gaps were on average 31% too narrow, and HISS's and DD-PBE0's 12 and 15% off (root mean squares). What follows is of the same method in oxides of In, Ga and Zn alone. We found no measured barrier or rate that is known to be this defect's, so these values are unchecked. Models of films' anneals and transistors' drift that were built on like calculations have missed their tests against measurements.", "cell": {"atoms": "In50 Sc10 O90", "side_Å": 12.53, "film's_density_g/cm³": 6.45}, "site": "cell 6, site 117 (In3Sc), an O that was chosen at random, apart from its cell's others", "charges": [{"charge": "+2", "start": {"vacant_O_site_in_the_perfect_film,_which_isn't_the_chosen_one": {"its_metals_(and_how_many_O_each_has)": "Sc at 2.13 Å (5 O), Sc at 2.16 Å (5 O), Sc at 2.18 Å (6 O), In at 2.26 Å (5 O)", "Bader_charge_e": -1.37, "electron's_potential_energy_over_the_mean_at_O_eV": 0.45}}, "search": "11 relaxations at neighbouring places, 15 NEBs and 14 saddles", "hops": [{"hop": "the vacancy moves", "saddles_on_the_way": 2, "film's_change": {"furthest_move": "O by 1.77 Å", "move_over_0.5_Å": "9 O, 2 In and 1 Sc", "bonds_broken": "7 In–O and 1 Sc–O", "bonds_made": "4 In–O and 2 Sc–O"}, "saddle": {"its_unstable_mode_moves_most": "O", "moving_O's_metals": "Sc at 1.94 Å (6 O), Sc at 1.98 Å (4 O)", "atoms_within_3.5_Å_of_the_moving_O_xyz": "O 0.00 0.00 0.00; Sc -1.63 -1.02 0.25; Sc 0.45 1.93 -0.02; Sc 1.57 -2.10 -0.85; O -0.83 -1.69 2.17; O -0.37 -2.63 -1.35; In 1.25 -1.29 2.41; O 2.82 -0.49 -0.95; O 0.76 2.23 1.89; O 0.41 0.00 -3.10; O -2.78 -1.04 -1.43; O 2.56 0.18 2.16; O 1.41 -2.89 1.05; O -3.08 -0.07 1.42", "imaginary_wavenumber_cm⁻¹": 50}, "end": {"metals_about_the_emptied_site": "InSc2"}, "end_over_the_start_eV": {"r²SCAN": 0.86, "HSE06": 0.84, "DD-PBE0": 0.84, "HISS": 0.9, "HSE06, relaxed": 0.82}, "barrier_eV": {"r²SCAN": 1.09, "HSE06": 0.98, "DD-PBE0": 0.98, "HISS": 0.92, "HSE06, relaxed": 0.96}, "barrier's_range_across_methods": {"eV": 0.17, "percent_of_their_mean": 17}, "zero-point_change_eV": 0.03, "rates": {"100 °C": {"prefactor_THz": 4.2, "log10_of_the_rate_per_second": {"r²SCAN": -2.0, "HSE06": -0.6, "DD-PBE0": -0.7, "HISS": 0.3, "HSE06, relaxed": -0.4}, "range_in_decades": 2.3}, "250 °C": {"prefactor_THz": 5.1, "log10_of_the_rate_per_second": {"r²SCAN": 2.3, "HSE06": 3.3, "DD-PBE0": 3.2, "HISS": 3.9, "HSE06, relaxed": 3.4}, "range_in_decades": 1.6}, "400 °C": {"prefactor_THz": 5.6, "log10_of_the_rate_per_second": {"r²SCAN": 4.6, "HSE06": 5.4, "DD-PBE0": 5.4, "HISS": 5.9, "HSE06, relaxed": 5.5}, "range_in_decades": 1.3}}, "notes": ["In HISS there is little or no barrier back, so the end wouldn't last."]}, {"hop": "the vacancy moves", "saddles_on_the_way": 2, "film's_change": {"furthest_move": "O by 3.72 Å", "move_over_0.5_Å": "4 O, 1 Sc and 1 In", "bonds_broken": "7 In–O and 2 Sc–O", "bonds_made": "4 In–O and 4 Sc–O"}, "saddle": {"its_unstable_mode_moves_most": "O", "moving_O's_metals": "Sc at 1.98 Å (6 O), In at 2.14 Å (5 O)", "atoms_within_3.5_Å_of_the_moving_O_xyz": "O 0.00 0.00 0.00; Sc 0.18 0.57 -1.88; In 0.62 -1.75 1.07; O -1.81 0.26 -1.94; Sc -2.13 -1.40 -0.99; O 1.72 -0.97 -2.03; O 2.46 -0.80 1.18; O -1.42 -2.39 0.78; In 2.24 1.10 2.01; O 1.42 2.28 -1.94; In -0.94 2.50 1.99; In 3.27 -0.23 -0.66", "imaginary_wavenumber_cm⁻¹": 137}, "end": {"metals_about_the_emptied_site": "In2Sc"}, "end_over_the_start_eV": {"r²SCAN": 0.49, "HSE06": 0.41, "DD-PBE0": 0.41, "HISS": 0.31, "HSE06, relaxed": 0.39}, "barrier_eV": {"r²SCAN": 1.6, "HSE06": 1.6, "DD-PBE0": 1.6, "HISS": 1.66, "HSE06, relaxed": 1.58}, "barrier's_range_across_methods": {"eV": 0.08, "percent_of_their_mean": 5}, "zero-point_change_eV": 0.0, "rates": {"100 °C": {"prefactor_THz": 92.0, "log10_of_the_rate_per_second": {"r²SCAN": -7.7, "HSE06": -7.7, "DD-PBE0": -7.7, "HISS": -8.4, "HSE06, relaxed": -7.3}, "range_in_decades": 1.1}, "250 °C": {"prefactor_THz": 99.0, "log10_of_the_rate_per_second": {"r²SCAN": -1.5, "HSE06": -1.4, "DD-PBE0": -1.5, "HISS": -2.0, "HSE06, relaxed": -1.2}, "range_in_decades": 0.8}, "400 °C": {"prefactor_THz": 100.0, "log10_of_the_rate_per_second": {"r²SCAN": 2.0, "HSE06": 2.0, "DD-PBE0": 2.0, "HISS": 1.6, "HSE06, relaxed": 2.2}, "range_in_decades": 0.6}}}, {"hop": "the vacancy moves", "saddles_on_the_way": 1, "film's_change": {"furthest_move": "O by 2.43 Å", "move_over_0.5_Å": "9 O, 1 Sc and 4 In", "bonds_broken": "7 In–O and 2 Sc–O", "bonds_made": "7 In–O and 3 Sc–O"}, "saddle": {"its_unstable_mode_moves_most": "O", "moving_O's_metals": "In at 2.03 Å (4 O), Sc at 2.11 Å (6 O), In at 2.28 Å (6 O)", "atoms_within_3.5_Å_of_the_moving_O_xyz": "O 0.00 0.00 0.00; In 1.11 -1.70 -0.12; Sc -0.05 1.41 -1.57; In -1.24 1.08 1.58; O -1.59 2.11 -0.28; O 2.07 1.59 -1.23; O -2.03 -0.93 1.85; O 1.09 -2.22 1.96; O 3.02 -0.87 -0.60; O 0.19 0.95 3.09; In 3.09 0.82 0.60; O 1.09 -0.48 -3.08; O -1.37 1.00 -3.05", "imaginary_wavenumber_cm⁻¹": 36}, "end": {"metals_about_the_emptied_site": "In3"}, "end_over_the_start_eV": {"r²SCAN": 1.6, "HSE06": 1.52, "DD-PBE0": 1.53, "HISS": 1.53, "HSE06, relaxed": 1.5}, "barrier_eV": {"r²SCAN": 1.88, "HSE06": 1.79, "DD-PBE0": 1.8, "HISS": 1.76, "HSE06, relaxed": 1.78}, "barrier's_range_across_methods": {"eV": 0.12, "percent_of_their_mean": 7}, "zero-point_change_eV": 0.04, "rates": {"100 °C": {"prefactor_THz": 2.9, "log10_of_the_rate_per_second": {"r²SCAN": -13.0, "HSE06": -11.7, "DD-PBE0": -11.8, "HISS": -11.3, "HSE06, relaxed": -11.5}, "range_in_decades": 1.7}, "250 °C": {"prefactor_THz": 3.8, "log10_of_the_rate_per_second": {"r²SCAN": -5.6, "HSE06": -4.7, "DD-PBE0": -4.7, "HISS": -4.4, "HSE06, relaxed": -4.5}, "range_in_decades": 1.2}, "400 °C": {"prefactor_THz": 4.2, "log10_of_the_rate_per_second": {"r²SCAN": -1.5, "HSE06": -0.8, "DD-PBE0": -0.8, "HISS": -0.5, "HSE06, relaxed": -0.7}, "range_in_decades": 0.9}}}]}, {"charge": "0", "start": {"vacant_O_site_in_the_perfect_film": {"its_metals_(and_how_many_O_each_has)": "Sc at 2.09 Å (6 O), In at 2.19 Å (6 O), In at 2.28 Å (6 O), In at 2.46 Å (5 O)", "Bader_charge_e": -1.36, "electron's_potential_energy_over_the_mean_at_O_eV": -0.11}, "trapped_electrons": {"of_the_highest_filled_level": "In with 3 O has 25% (and gains 0.87 e), Sc with 5 O has 9% (and gains 0.08 e), In with 5 O has 6% (and gains 0.18 e)", "closest_of_those_metals": "In–Sc at 3.03 Å, against 3.18 in the perfect film"}}, "search": "14 relaxations at neighbouring places, 13 NEBs and 14 saddles", "ionising": "It can give electrons to the conduction band. In r²SCAN the lowest such way found has its top 0.05 eV over the start. That is only an upper bound, and has no rate, since the band lies well over its true edge at this k-point.", "hops": "None with a converged saddle and its electrons trapped all the way was found within about 3.5 eV, which doesn't show that there is none.", "notes": ["The search went on past any minimum in which its electrons stayed on the same two metals, or in the same lone pair of a Sn, Sb or Ge, and counted that as its own site."]}], "note_on_the_runs": "A run of rough relaxations has up to four, with the time of all and the steps of the longest.", "run_times": ["rough r²SCAN relaxations of a search, in our DFT code, 7 runs (149 atoms): 367 to 817 s each on 4 vCPUs (AMD EPYC, Intel Xeon).", "rough r²SCAN bands, with their saddles and descents, in our DFT code, 28 runs (149 atoms): 166 to 5,983 s each on 4 vCPUs (AMD EPYC, Intel Xeon).", "r²SCAN saddle search and single point, in our DFT code, 4 runs (149 atoms): 217 to 1,016 s each on 8 vCPUs (AMD EPYC, Intel Xeon).", "single points in HSE06, DD-PBE0, HISS, with the search for lower states, in our DFT code, 6 runs (149 atoms): 651 to 1,408 s each on 16 vCPUs (AMD EPYC, Intel Xeon).", "HSE06 saddle search and single point, in our DFT code, 3 runs (149 atoms): 585 to 2,077 s each on 16 vCPUs (AMD EPYC).", "r²SCAN relaxation and single point, in our DFT code, 3 runs (149 atoms): 175 to 676 s each on 8 vCPUs (AMD EPYC, Intel Xeon).", "HSE06 relaxation and single point, in our DFT code, 3 runs (149 atoms): 364 to 484 s each on 16 vCPUs (AMD EPYC, Intel Xeon).", "the whole cell's rough r²SCAN force constants, by finite differences, in our DFT code, 4 runs (149 atoms): 138 to 173 s each on one H100."]}